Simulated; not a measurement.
{"property": "segregation of a dopant, solute or vacancy to a planar fault", "host": "AlSb", "host_structure": "zinc-blende", "fault": "intrinsic stacking fault on (1 1 1)", "guest": "Fe on a site of Al, neutral", "series": ["Guests on sites of Al at the intrinsic stacking fault on (1 1 1) in zinc-blende AlSb"], "definition": "A segregation energy is that of the cell with the guest at a site, less that with it at the reference, 13.8 Å from the fault's middle. A negative one means that the fault binds the guest. The record is for this charge alone, which needn't be the stable one.", "method": "r²SCAN, with plane waves and PAW, in a fixed periodic cell of 192 sites, in which the faults lie 29 Å apart and the guest 15.1 Å from its images. The learned potential PET-MAD, which knows no charge, relaxed 20 starts, with the guest or its neighbours pushed off each site. r²SCAN relaxed every atom, from each ideal site, shaken and without symmetry. The plane waves faded out smoothly about a cutoff of 510 eV, with Gaussian smearing of 0.01 eV, and energies are taken to zero width. The k-mesh was 2×2×1, shifted off Γ. The DFT code's search for lower electronic states ran on each final structure, and included magnetic ones. HSE06 and PBEsol repeated the main sites as single points on r²SCAN's structures, at 390 and 390 eV. The structures were scaled by 0.997 for PBEsol, which brings the pure host to that functional's own volume. There is no spin–orbit coupling, and no vibration or temperature. Neighbours are listed out to 3.26 Å, or to 1.22 times the nearest one's distance if that is more.", "known_errors": "No segregation energy has been checked against a measurement. Wider or longer cells moved ten guests' energies by 0.003 eV (3%) on average, and at most by 0.019. A search with about three times the starts, and harder shakes, changed one of 32 cases drawn at random by over 0.01 eV: an interstitial H, by 0.08. None of those guests had a lone pair.", "segregation_energy_on_the_site_nearest_the_fault's_middle_eV": {"r2SCAN": -0.01, "HSE06": -0.015, "PBEsol": -0.011}, "agreement": "A method is within 0.01 of zero, so the sign is unsure. They span 0.005, or 42% of their mean size.", "lowest_site_near_the_fault": {"height_ang": -3.14, "segregation_energy_eV": {"r2SCAN": -0.015, "HSE06": -0.016, "PBEsol": -0.02}}, "sites": [{"height_ang": 0.45, "segregation_energy_eV": {"r2SCAN": -0.01, "HSE06": -0.015, "PBEsol": -0.011}, "r2SCAN": {"without_the_guest": {"stacking": "hexagonal", "neighbours_ang": "3 Sb at 2.678, 1 Sb at 2.685", "bader_charge_e": 1.83}, "neighbours_ang": "1 Sb at 2.637, 3 Sb at 2.643", "move_off_the_site_ang": 0.0, "bader_charge_e": 0.61, "moment_muB": 3.66, "gap_on_a_mesh_that_misses_the_band_edges_eV": 0.69}}, {"height_ang": -3.14, "segregation_energy_eV": {"r2SCAN": -0.015, "HSE06": -0.016, "PBEsol": -0.02}, "r2SCAN": {"without_the_guest": {"stacking": "hexagonal", "neighbours_ang": "3 Sb at 2.677, 1 Sb at 2.686", "bader_charge_e": 1.83}, "neighbours_ang": "1 Sb at 2.635, 3 Sb at 2.640", "move_off_the_site_ang": 0.01, "bader_charge_e": 0.6, "moment_muB": 3.66, "gap_on_a_mesh_that_misses_the_band_edges_eV": 0.7}}, {"height_ang": 4.03, "segregation_energy_eV": {"r2SCAN": 0.005}, "r2SCAN": {"without_the_guest": {"stacking": "cubic", "neighbours_ang": "4 Sb at 2.675", "bader_charge_e": 1.84}, "neighbours_ang": "4 Sb at 2.639", "move_off_the_site_ang": 0.0, "bader_charge_e": 0.61, "moment_muB": 3.66, "gap_on_a_mesh_that_misses_the_band_edges_eV": 0.71}}, {"height_ang": 11.16, "segregation_energy_eV": {"r2SCAN": 0.001}, "r2SCAN": {"without_the_guest": {"stacking": "cubic", "neighbours_ang": "4 Sb at 2.675", "bader_charge_e": 1.84}, "neighbours_ang": "4 Sb at 2.637", "move_off_the_site_ang": 0.0, "bader_charge_e": 0.6, "moment_muB": 3.66, "gap_on_a_mesh_that_misses_the_band_edges_eV": 0.75}}, {"height_ang": -13.84, "role": "the reference", "stands_at_eV": 0.0, "r2SCAN": {"without_the_guest": {"stacking": "cubic", "neighbours_ang": "4 Sb at 2.675", "bader_charge_e": 1.84}, "neighbours_ang": "4 Sb at 2.637", "move_off_the_site_ang": 0.0, "bader_charge_e": 0.6, "moment_muB": 3.66, "gap_on_a_mesh_that_misses_the_band_edges_eV": 0.77}}], "change_in_the_fault's_energy_for_each_percent_of_those_sites_mJ_per_m2": {"about": "It's an estimate for dilute guests spread at random, with no segregation. One part sums the energies on the 3 atomic planes of Al nearest the fault, and is uncertain by about 0.1, from the reference alone. The other is from the fault's own stress, as each per cent changes the lattice by −0.014%, taken as alike along all axes.", "r2SCAN": -0.3, "its_parts": {"from_the_sites": -0.2, "from_the_lattice": -0.1}}, "relaxation_volume_at_the_reference_from_the_cell's_pressure_r2SCAN_ang3": -2.4, "clean_fault_r2SCAN": {"energy_mJ_per_m2": 29.1, "expansion_along_the_normal_ang": 0.032, "volume_for_each_site_ang3": 29.51}, "perfect_crystal_r2SCAN": {"space_group": "F-43m (216)", "unstrained_cell_to_which_the_indices_refer": {"a_ang": 6.178, "b_ang": 6.178, "c_ang": 6.178, "alpha": 90.0, "beta": 90.0, "gamma": 90.0}, "bulk_modulus_at_fixed_shape_and_sites_GPa": 56, "unstrained_gap_eV": 1.5}, "structures_r2SCAN": {"about": "The atoms are those nearest the guest, in Å from it, with z along the fault's normal.", "cell_ang": [[13.105, -7.566, 0.0], [0.0, 15.133, 0.0], [0.0, 0.0, 28.567]], "at_a_height_of_0.45_ang": ["Fe 0.000 0.000 0.000", "Sb 0.001 0.000 2.637", "Sb -2.155 -1.244 -0.892", "Sb 0.000 2.488 -0.892", "Sb 2.155 -1.244 -0.892", "Al 2.178 3.777 -0.005", "Al 4.360 -0.002 -0.005", "Al -2.182 -3.775 -0.004", "Al 2.182 -3.775 -0.005", "Al -4.360 -0.002 -0.005", "Al -2.178 3.777 -0.005", "Al -2.176 -1.256 3.572", "Al 0.001 2.514 3.572", "Al 2.177 -1.257 3.572", "Al -2.184 -1.261 -3.579", "Al 0.000 2.522 -3.579", "Al 2.184 -1.261 -3.579", "Sb 0.000 0.000 -4.485"], "at_the_reference": ["Fe 0.000 0.000 0.000", "Sb 0.002 -0.001 2.636", "Sb 0.002 -2.487 -0.878", "Sb -2.154 1.243 -0.878", "Sb 2.155 1.241 -0.878", "Al -2.181 1.259 -3.557", "Al -2.175 -1.258 3.562", "Al 0.002 -2.521 -3.556", "Al 0.003 2.512 3.562", "Al -2.182 3.773 0.000", "Al 2.185 1.258 -3.556", "Al 2.185 3.773 -0.001", "Al -2.176 -3.778 -0.002", "Al 2.180 -1.258 3.560", "Al -4.360 0.002 -0.001", "Al 4.363 0.000 -0.003", "Al 2.180 -3.779 -0.002"]}, "run_times": ["r²SCAN relaxation of the perfect crystal, in the DFT code (2 atoms): 8 s on 8 vCPUs (AMD EPYC).", "r²SCAN relaxation of a fault, with single points of it and of the perfect crystal, in the DFT code (16 atoms): 30 s on 16 vCPUs (AMD EPYC).", "a search of a guest's sites and forms on the learned potential PET-MAD (192 atoms): 83 s on 16 vCPUs (AMD EPYC).", "r²SCAN runs of the wide cell without a guest, in the DFT code, 2 runs (192 atoms): 55 to 117 s each on 16 vCPUs (AMD EPYC).", "r²SCAN relaxation and single point of a guest at one site, in the DFT code, 5 runs (192 atoms): 922 to 1,368 s each on 16 vCPUs (AMD EPYC, Intel Xeon).", "HSE06 single points on r²SCAN's structures, in the DFT code (192 atoms): 173 s on one H200.", "PBEsol search for the perfect crystal's volume, in the DFT code (2 atoms): 4 s on 8 vCPUs (AMD EPYC).", "PBEsol single points on r²SCAN's structures, in the DFT code, 3 runs (192 atoms): 206 to 225 s each on 16 vCPUs (AMD EPYC)."]}